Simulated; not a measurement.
{"material": "I4₁/amd NbBO₄(100) on Fm-3m ZrO₂(111)", "family": "junctions of semiconductors and insulators", "design": {"substrate": "ZrO2 Fm-3m", "film": "NbBO4", "fit": 1}, "method": "One abrupt interface between two stoichiometric slabs in vacuum, at 0 K, with the film strained to the substrate. Indices are on the axes of each space group's standard setting. Each crystal was relaxed beforehand in r²SCAN+rVV10 in VASP. The learned potential PET-MAD ranked its faces and endings, and with D3 chose the arrangement, and but for magnetic metals and some other magnets set the film's thinning and inner displacements and each slab's far face, which DFT holds as they are. r²SCAN+rVV10 in our DFT code (PAW, 480 eV, dipole correction) relaxed up to 6 Å on each side of the interface, and the same atoms of each slab alone, for up to three pairs of endings. The values are those of the pair with the highest work of separation less the cost of its two cuts, which is the potential's less what the bare slabs gain in DFT. Band edges are those of the unstrained bulk crystals in HSE06, plus any spin–orbit shift from r²SCAN in VASP, lined up by the atoms' potentials in each slab's middle, and followed to the interface along any field there.", "check_against_measurements": {"summary": "The valence offsets were compared with published measurements on 103 pairs, whatever face was measured, and the conduction offsets on 40, many of them derived from measured gaps. They were 0.91 and 0.93 eV off (root mean square). Half of the valence offsets were within 0.38 eV, but 19 missed by over 1 eV, and the worst by 3.9 eV. Sorted afterwards, those with a face that is said to be made neutral by a partly filled plane, or with a warning of a field, did no better than predicting no change, and those with a gap of over 6 eV were about 1.2 eV off. The work and the dipole are unchecked. About a fifth of the library was added after this comparison: most of its magnets, ordered alloys and semimetals, every crystal of over 24 atoms, and those with Pr, Nd or a noble gas.", "properties": {"valence offset": {"bar": "missed, with a mean error in a change of 0.92 eV, against a bar of 0.35 and 1.76 for predicting no change", "least_change_taken_as_resolved": "0.95 eV"}, "conduction offset": {"bar": "missed, with a mean error in a change of 0.70 eV, against a bar of 0.35 and 1.42 for predicting no change", "least_change_taken_as_resolved": "0.95 eV"}}}, "known_limit": "Our DFT code often warns that a k-mesh, which is shifted off Γ, lacks the crystal's symmetry. For 107 bulk crystals with that warning, the HSE06 gaps were within 0.1 eV of VASP's. Its effect on the slabs is untested.", "warnings": ["Nothing tests how far the two crystals would react in time, or whether this interface could be grown. Other faces, endings or oxygen contents can give very different values."], "substrate": {"formula": "ZrO2", "space_group": "Fm-3m", "lattice_lengths_A": [5.081, 5.081, 5.081], "face": "(111)", "cells_in_the_ending": 1, "outer_planes_before_relaxing": "O, Zr at 0.7 Å, O at 1.5 Å, O at 2.9 Å", "on_the_relaxed_bare_face": "each element's outermost atom lies at a depth of 0.0 Å for O and 0.8 Å for Zr", "hse06_gap_eV": 5.0, "r2scan_rvv10_gap_without_spin_orbit_coupling_eV": 3.89, "spin_orbit_coupling_included": true, "bare_ionisation_energy_eV": 7.88, "bare_electron_affinity_eV": 2.88}, "film": {"formula": "NbBO4", "space_group": "I4_1/amd", "lattice_lengths_A": [6.216, 6.216, 5.482], "face": "(100)", "cells_in_the_ending": 1, "outer_planes_before_relaxing": "O₂, Nb₂B₂O₄ at 1.1 Å, O₂ at 2.2 Å", "on_the_relaxed_bare_face": "each element's outermost atom lies at a depth of 0.0 Å for O, 1.0 Å for B and 1.1 Å for Nb", "note": "The lattice lengths are the unstrained crystal's, and the bare levels the strained film's.", "hse06_gap_eV": 4.3, "r2scan_rvv10_gap_without_spin_orbit_coupling_eV": 3.18, "spin_orbit_coupling_included": true, "bare_ionisation_energy_eV": 8.88, "bare_electron_affinity_eV": 4.58}, "fit": "2 cells of NbBO₄(100) on 6 of ZrO₂(111), with [010] along [1-21], in 67.1 Å² and 270 atoms; the film is strained by +0.1% and −1.7% in the plane and +0.8% along its normal", "values": {"valence_offset_eV": -0.2, "conduction_offset_eV": -0.89, "work_of_separation_J_per_m2": 1.14, "shortest_distance_across_A": 1.99, "interface_dipole_eV": 0.8, "alignment": "staggered (type II), with the lower conduction edge in NbBO₄ and the higher valence edge in ZrO₂"}, "standard_errors": {}, "definitions": {"valence_offset_eV": "The film's valence edge less the substrate's.", "conduction_offset_eV": "The film's conduction edge less the substrate's.", "work_of_separation_J_per_m2": "The energy to part the interface into two relaxed slabs, with the film still strained.", "shortest_distance_across_A": "The shortest distance between an atom of the substrate and one of the film.", "interface_dipole_eV": "How far joining raises the film's levels against the substrate's, from where a common vacuum level puts them."}, "search": ["the learned potential PET-MAD, with D3's dispersion, relaxed 32 placings, and has a work of separation of 1.17 J/m² for this one", "ZrO₂ ends, before relaxing and in one cell of its face, in O, Zr at 0.7 Å, O at 1.5 Å, O at 2.9 Å", "NbBO₄ ends, before relaxing and in one cell of its face, in O₂, Nb₂B₂O₄ at 1.1 Å, O₂ at 2.2 Å"], "other_endings": [], "bonding": "shortest distance across 1.99 Å (Nb–O, the film's atom first); contacts within 1.17 times their covalent radii and 0.7 Å of both atoms' shortest: Nb–O 3.0 per nm² at 1.99–2.00 Å, O–Zr 6.0 per nm² at 2.18–2.39 Å, Nb–Zr 3.0 per nm² at 3.95–3.96 Å", "structure": {"cell_A": [[0.0, 6.223, 0.0], [-10.778, 0.0, 0.0], [0.0, 0.0, 51.84]], "symbols": "O Zr O O Zr O O Zr O O Zr O O Zr O O Zr O O Zr O O Zr O O Zr O O Zr O O Zr O O Zr O O Zr O O Zr O O Zr O O Zr O O Zr O O Zr O O Zr O O Zr O O Zr O O Zr O O Zr O O Zr O O Zr O O Zr O O Zr O O Zr O O Zr O O Zr O O Zr O O Zr O O Zr O O Zr O O Zr O O Zr O O Zr O O Zr O O Zr O O Zr O O Zr O O Zr O O O Nb Nb B B O O O O O O O O Nb Nb B B O O O O O O O O Nb Nb B B O O O O O O O O Nb Nb B B O O O O O O O O Nb Nb B B O O O O O O O O Nb Nb B B O O O O O O O O Nb Nb B B O O O O O O O O Nb Nb B B O O O O O O O O Nb Nb B B O O O O O O O O Nb Nb B B O O O O O O O O Nb Nb B B O O O O O O O O Nb Nb B B O O O O O O", "substrate_atoms": 126, "positions_from_the_learned_potential_A": [[-7.18, 2.07, 6.63], [-7.19, 6.21, 7.42], [-5.39, 1.04, 8.16], [-7.18, 6.22, 9.57], [-5.39, 1.03, 10.32], [-7.18, 2.07, 11.05], [-5.39, 1.04, 12.52], [-7.19, 2.07, 13.25], [-7.19, 0.0, 13.98], [-7.19, 2.07, 15.45], [-7.19, 0.0, 16.18], [-5.39, 1.04, 16.92], [-7.19, 0.0, 18.38], [-5.39, 1.04, 19.12], [-7.19, 2.07, 19.85], [-5.39, 1.05, 21.3], [-7.19, 1.95, 22.13], [-6.98, 6.16, 22.85], [-7.53, 1.88, 24.34], [-7.15, 6.18, 25.14], [-5.35, 1.03, 25.37], [-8.98, 5.19, 6.63], [-8.98, 3.1, 7.42], [-7.18, 4.15, 8.16], [-8.98, 3.11, 9.57], [-7.19, 4.15, 10.32], [-8.98, 5.18, 11.05], [-7.19, 4.15, 12.52], [-8.98, 5.19, 13.25], [-8.98, 3.11, 13.98], [-8.98, 5.19, 15.45], [-8.98, 3.11, 16.18], [-7.19, 4.15, 16.92], [-8.98, 3.11, 18.38], [-7.19, 4.15, 19.12], [-8.98, 5.19, 19.85], [-7.18, 4.16, 21.29], [-8.88, 5.15, 21.97], [-9.02, 3.13, 22.67], [-9.05, 5.42, 24.02], [-8.99, 3.4, 24.67], [-7.24, 4.15, 25.37], [-3.59, 2.07, 6.63], [-3.59, 6.21, 7.42], [-1.79, 1.04, 8.16], [-3.59, 6.22, 9.57], [-1.8, 1.03, 10.32], [-3.59, 2.07, 11.05], [-1.8, 1.04, 12.52], [-3.59, 2.07, 13.25], [-3.59, 0.0, 13.98], [-3.59, 2.07, 15.45], [-3.59, 0.0, 16.18], [-1.8, 1.04, 16.92], [-3.59, 0.0, 18.38], [-1.8, 1.04, 19.12], [-3.59, 2.07, 19.85], [-1.82, 1.16, 21.28], [-3.7, 2.04, 21.97], [-3.56, 0.01, 22.68], [-3.53, 2.3, 24.02], [-3.59, 0.29, 24.68], [-1.94, 1.12, 25.58], [-5.39, 5.19, 6.63], [-5.39, 3.1, 7.42], [-3.59, 4.15, 8.16], [-5.39, 3.11, 9.57], [-3.6, 4.15, 10.32], [-5.39, 5.18, 11.05], [-3.59, 4.15, 12.52], [-5.39, 5.19, 13.25], [-5.39, 3.11, 13.98], [-5.39, 5.19, 15.45], [-5.39, 3.11, 16.18], [-3.59, 4.15, 16.92], [-5.39, 3.11, 18.38], [-3.59, 4.15, 19.12], [-5.39, 5.19, 19.85], [-3.56, 4.06, 21.41], [-5.38, 5.06, 22.14], [-5.6, 3.04, 22.85], [-5.05, 4.99, 24.34], [-5.44, 3.07, 25.13], [-3.71, 3.19, 26.42], [-10.77, 2.07, 6.63], [-0.0, 6.21, 7.42], [-8.98, 1.04, 8.16], [-10.78, 6.22, 9.57], [-8.99, 1.03, 10.32], [-10.78, 2.07, 11.05], [-8.98, 1.04, 12.52], [0.0, 2.07, 13.25], [-0.0, 0.0, 13.98], [0.0, 2.07, 15.45], [-0.0, 0.0, 16.18], [-8.98, 1.04, 16.92], [-0.0, 0.0, 18.38], [-8.98, 1.04, 19.12], [0.0, 2.07, 19.85], [-9.03, 0.95, 21.42], [-0.07, 1.97, 22.1], [-0.44, 0.09, 23.04], [-10.48, 1.92, 24.61], [-0.22, 6.19, 25.22], [-8.89, 0.1, 26.42], [-1.79, 5.19, 6.63], [-1.8, 3.1, 7.42], [-10.78, 4.15, 8.16], [-1.8, 3.11, 9.57], [-0.0, 4.15, 10.32], [-1.8, 5.18, 11.05], [-0.0, 4.15, 12.52], [-1.8, 5.19, 13.25], [-1.8, 3.11, 13.98], [-1.8, 5.19, 15.45], [-1.8, 3.11, 16.18], [-0.0, 4.15, 16.92], [-1.8, 3.11, 18.38], [0.0, 4.15, 19.12], [-1.8, 5.19, 19.85], [-10.75, 4.27, 21.27], [-1.74, 5.1, 22.05], [-1.39, 3.23, 23.02], [-2.12, 5.03, 24.69], [-1.6, 3.08, 25.2], [-10.64, 4.22, 25.57], [-3.2, 6.07, 45.21], [-4.0, 2.95, 45.21], [-0.15, 2.95, 44.07], [-1.66, 6.06, 44.07], [-9.63, 6.06, 44.22], [-2.95, 2.95, 44.22], [-10.63, 4.98, 44.25], [-1.96, 4.04, 44.25], [-10.63, 0.93, 44.24], [-1.96, 1.87, 44.25], [-3.81, 2.95, 42.97], [-3.38, 6.06, 42.97], [-0.62, 2.96, 42.1], [-1.18, 6.06, 42.1], [-2.93, 6.07, 40.98], [-9.65, 2.95, 40.98], [-1.57, 2.95, 40.97], [-0.24, 6.06, 40.97], [-2.51, 1.84, 40.97], [-10.08, 0.96, 40.97], [-2.51, 4.07, 40.97], [-10.08, 4.95, 40.97], [-1.16, 6.07, 39.86], [-0.64, 2.96, 39.86], [-3.34, 6.07, 38.97], [-3.86, 2.95, 38.97], [-0.23, 2.96, 37.85], [-1.58, 6.06, 37.85], [-9.66, 6.07, 37.85], [-2.93, 2.95, 37.85], [-10.59, 4.95, 37.85], [-1.99, 4.07, 37.85], [-10.59, 0.96, 37.85], [-1.99, 1.84, 37.85], [-3.86, 2.96, 36.73], [-3.34, 6.07, 36.73], [-0.65, 2.96, 35.84], [-1.16, 6.06, 35.84], [-2.92, 6.07, 34.72], [-9.66, 2.95, 34.72], [-1.57, 2.96, 34.72], [-0.23, 6.07, 34.72], [-2.51, 1.84, 34.72], [-10.08, 0.96, 34.72], [-2.51, 4.07, 34.71], [-10.08, 4.95, 34.71], [-1.16, 6.07, 33.59], [-0.64, 2.96, 33.59], [-3.34, 6.07, 32.71], [-3.86, 2.95, 32.71], [-0.24, 2.96, 31.63], [-1.56, 6.07, 31.63], [-9.64, 6.06, 31.57], [-2.94, 2.95, 31.57], [-10.59, 4.95, 31.61], [-2.0, 4.07, 31.61], [-10.59, 0.96, 31.6], [-2.0, 1.84, 31.61], [-3.88, 2.95, 30.46], [-3.33, 6.07, 30.48], [-0.67, 2.94, 29.67], [-1.14, 6.04, 29.67], [-2.86, 6.04, 28.59], [-9.72, 2.93, 28.59], [-1.56, 2.91, 28.51], [-0.24, 6.02, 28.51], [-2.51, 1.81, 28.5], [-10.1, 0.94, 28.54], [-2.48, 4.05, 28.52], [-10.07, 4.92, 28.5], [-1.17, 5.98, 27.42], [-0.63, 2.87, 27.42], [-8.59, 6.07, 45.21], [-9.39, 2.95, 45.21], [-5.54, 2.95, 44.07], [-7.04, 6.06, 44.07], [-4.24, 6.06, 44.22], [-8.34, 2.95, 44.22], [-5.24, 4.98, 44.25], [-7.34, 4.04, 44.25], [-5.24, 0.93, 44.24], [-7.34, 1.87, 44.25], [-9.2, 2.95, 42.97], [-8.77, 6.06, 42.97], [-6.01, 2.96, 42.1], [-6.57, 6.06, 42.1], [-8.32, 6.07, 40.98], [-4.26, 2.95, 40.98], [-6.96, 2.95, 40.97], [-5.62, 6.06, 40.97], [-7.9, 1.84, 40.97], [-4.69, 0.96, 40.97], [-7.9, 4.07, 40.97], [-4.69, 4.95, 40.97], [-6.55, 6.07, 39.86], [-6.03, 2.96, 39.86], [-8.73, 6.07, 38.97], [-9.25, 2.95, 38.97], [-5.62, 2.96, 37.85], [-6.97, 6.06, 37.85], [-4.27, 6.07, 37.85], [-8.32, 2.95, 37.85], [-5.2, 4.95, 37.85], [-7.38, 4.07, 37.85], [-5.2, 0.96, 37.85], [-7.38, 1.84, 37.85], [-9.25, 2.96, 36.73], [-8.73, 6.07, 36.73], [-6.03, 2.96, 35.84], [-6.55, 6.06, 35.84], [-8.31, 6.07, 34.72], [-4.27, 2.95, 34.72], [-6.96, 2.96, 34.72], [-5.62, 6.07, 34.72], [-7.9, 1.84, 34.72], [-4.69, 0.96, 34.72], [-7.9, 4.07, 34.71], [-4.69, 4.95, 34.71], [-6.55, 6.07, 33.59], [-6.03, 2.96, 33.59], [-8.73, 6.07, 32.71], [-9.25, 2.95, 32.71], [-5.6, 2.96, 31.53], [-6.98, 6.07, 31.53], [-4.29, 6.07, 31.6], [-8.3, 2.96, 31.6], [-5.21, 4.96, 31.57], [-7.37, 4.07, 31.57], [-5.21, 0.95, 31.57], [-7.37, 1.85, 31.57], [-9.25, 2.96, 30.49], [-8.71, 6.06, 30.46], [-6.04, 2.97, 29.49], [-6.54, 6.08, 29.49], [-8.33, 6.07, 28.3], [-4.26, 2.95, 28.29], [-6.96, 2.96, 28.33], [-5.63, 6.07, 28.33], [-7.96, 1.87, 28.34], [-4.62, 0.93, 28.28], [-7.97, 4.04, 28.28], [-4.62, 4.98, 28.33], [-6.57, 6.04, 27.25], [-6.02, 2.93, 27.25]], "relaxed_positions_A": [[-7.18, 2.07, 6.63], [-7.19, 6.21, 7.42], [-5.39, 1.04, 8.16], [-7.18, 6.22, 9.57], [-5.39, 1.03, 10.32], [-7.18, 2.07, 11.05], [-5.39, 1.04, 12.52], [-7.19, 2.07, 13.25], [-7.19, 0.0, 13.98], [-7.19, 2.07, 15.45], [-7.19, 0.0, 16.18], [-5.39, 1.04, 16.92], [-7.19, 0.0, 18.38], [-5.39, 1.04, 19.12], [-7.19, 2.07, 19.85], [-5.39, 1.05, 21.3], [-7.2, 1.94, 22.14], [-6.98, 6.15, 22.85], [-7.56, 1.87, 24.32], [-7.17, 6.19, 25.14], [-5.36, 1.03, 25.35], [-8.98, 5.19, 6.63], [-8.98, 3.1, 7.42], [-7.18, 4.15, 8.16], [-8.98, 3.11, 9.57], [-7.19, 4.15, 10.32], [-8.98, 5.18, 11.05], [-7.19, 4.15, 12.52], [-8.98, 5.19, 13.25], [-8.98, 3.11, 13.98], [-8.98, 5.19, 15.45], [-8.98, 3.11, 16.18], [-7.19, 4.15, 16.92], [-8.98, 3.11, 18.38], [-7.19, 4.15, 19.12], [-8.98, 5.19, 19.85], [-7.18, 4.16, 21.3], [-8.88, 5.14, 21.98], [-9.02, 3.14, 22.67], [-9.05, 5.41, 24.03], [-8.99, 3.41, 24.69], [-7.23, 4.14, 25.35], [-3.59, 2.07, 6.63], [-3.59, 6.21, 7.42], [-1.79, 1.04, 8.16], [-3.59, 6.22, 9.57], [-1.8, 1.03, 10.32], [-3.59, 2.07, 11.05], [-1.8, 1.04, 12.52], [-3.59, 2.07, 13.25], [-3.59, 0.0, 13.98], [-3.59, 2.07, 15.45], [-3.59, 0.0, 16.18], [-1.8, 1.04, 16.92], [-3.59, 0.0, 18.38], [-1.8, 1.04, 19.12], [-3.59, 2.07, 19.85], [-1.82, 1.15, 21.28], [-3.69, 2.03, 21.98], [-3.55, 0.02, 22.68], [-3.53, 2.3, 24.03], [-3.59, 0.29, 24.7], [-1.94, 1.12, 25.57], [-5.39, 5.19, 6.63], [-5.39, 3.1, 7.42], [-3.59, 4.15, 8.16], [-5.39, 3.11, 9.57], [-3.6, 4.15, 10.32], [-5.39, 5.18, 11.05], [-3.59, 4.15, 12.52], [-5.39, 5.19, 13.25], [-5.39, 3.11, 13.98], [-5.39, 5.19, 15.45], [-5.39, 3.11, 16.18], [-3.59, 4.15, 16.92], [-5.39, 3.11, 18.38], [-3.59, 4.15, 19.12], [-5.39, 5.19, 19.85], [-3.55, 4.06, 21.41], [-5.38, 5.06, 22.15], [-5.59, 3.04, 22.85], [-5.02, 4.98, 24.32], [-5.42, 3.07, 25.14], [-3.7, 3.19, 26.42], [-10.77, 2.07, 6.63], [-0.0, 6.21, 7.42], [-8.98, 1.04, 8.16], [-10.78, 6.22, 9.57], [-8.99, 1.03, 10.32], [-10.78, 2.07, 11.05], [-8.98, 1.04, 12.52], [0.0, 2.07, 13.25], [0.0, 0.0, 13.98], [0.0, 2.07, 15.45], [0.0, 0.0, 16.18], [-8.98, 1.04, 16.92], [0.0, 0.0, 18.38], [-8.98, 1.04, 19.12], [0.0, 2.07, 19.85], [-9.03, 0.95, 21.42], [-0.07, 1.97, 22.12], [-0.43, 0.08, 23.04], [-10.48, 1.92, 24.6], [-0.21, 6.2, 25.23], [-8.9, 0.1, 26.42], [-1.79, 5.19, 6.63], [-1.8, 3.1, 7.42], [-10.78, 4.15, 8.16], [-1.8, 3.11, 9.57], [-0.0, 4.15, 10.32], [-1.8, 5.18, 11.05], [0.0, 4.15, 12.52], [-1.8, 5.19, 13.25], [-1.8, 3.11, 13.98], [-1.8, 5.19, 15.45], [-1.8, 3.11, 16.18], [0.0, 4.15, 16.92], [-1.8, 3.11, 18.38], [0.0, 4.15, 19.12], [-1.8, 5.19, 19.85], [-10.75, 4.28, 21.27], [-1.74, 5.09, 22.06], [-1.4, 3.22, 23.02], [-2.12, 5.03, 24.68], [-1.6, 3.09, 25.22], [-10.64, 4.23, 25.57], [-3.2, 6.08, 45.19], [-4.0, 2.96, 45.19], [-0.15, 2.96, 44.05], [-1.65, 6.07, 44.05], [-9.63, 6.08, 44.21], [-2.95, 2.96, 44.21], [-10.63, 4.99, 44.23], [-1.95, 4.05, 44.23], [-10.63, 0.94, 44.23], [-1.95, 1.88, 44.23], [-3.81, 2.96, 42.95], [-3.38, 6.07, 42.95], [-0.62, 2.97, 42.08], [-1.18, 6.08, 42.08], [-2.93, 6.08, 40.96], [-9.65, 2.97, 40.96], [-1.57, 2.97, 40.95], [-0.23, 6.08, 40.95], [-2.5, 1.85, 40.95], [-10.08, 0.97, 40.95], [-2.51, 4.08, 40.95], [-10.08, 4.96, 40.95], [-1.16, 6.08, 39.84], [-0.64, 2.97, 39.84], [-3.34, 6.08, 38.95], [-3.86, 2.96, 38.95], [-0.23, 2.97, 37.83], [-1.58, 6.08, 37.83], [-9.66, 6.08, 37.83], [-2.93, 2.97, 37.83], [-10.59, 4.96, 37.83], [-1.99, 4.08, 37.83], [-10.59, 0.97, 37.83], [-1.99, 1.85, 37.83], [-3.86, 2.97, 36.71], [-3.34, 6.08, 36.71], [-0.64, 2.97, 35.82], [-1.16, 6.07, 35.82], [-2.92, 6.08, 34.7], [-9.66, 2.96, 34.7], [-1.57, 2.97, 34.7], [-0.23, 6.08, 34.7], [-2.51, 1.85, 34.7], [-10.08, 0.97, 34.7], [-2.51, 4.08, 34.7], [-10.07, 4.96, 34.7], [-1.16, 6.08, 33.58], [-0.64, 2.97, 33.57], [-3.34, 6.08, 32.69], [-3.86, 2.96, 32.69], [-0.24, 2.97, 31.61], [-1.56, 6.08, 31.61], [-9.64, 6.08, 31.55], [-2.94, 2.97, 31.55], [-10.59, 4.96, 31.58], [-1.99, 4.08, 31.58], [-10.59, 0.97, 31.58], [-1.99, 1.85, 31.58], [-3.88, 2.97, 30.44], [-3.33, 6.08, 30.46], [-0.66, 2.95, 29.65], [-1.15, 6.05, 29.65], [-2.87, 6.05, 28.55], [-9.72, 2.94, 28.55], [-1.56, 2.92, 28.5], [-0.24, 6.03, 28.5], [-2.51, 1.82, 28.48], [-10.09, 0.95, 28.52], [-2.49, 4.06, 28.51], [-10.07, 4.94, 28.49], [-1.16, 5.99, 27.4], [-0.63, 2.87, 27.4], [-8.59, 6.08, 45.19], [-9.38, 2.96, 45.19], [-5.54, 2.96, 44.05], [-7.04, 6.07, 44.05], [-4.24, 6.08, 44.21], [-8.34, 2.96, 44.21], [-5.24, 4.99, 44.23], [-7.34, 4.05, 44.23], [-5.24, 0.94, 44.23], [-7.34, 1.88, 44.23], [-9.2, 2.96, 42.95], [-8.77, 6.07, 42.95], [-6.01, 2.97, 42.08], [-6.57, 6.08, 42.08], [-8.32, 6.08, 40.96], [-4.26, 2.97, 40.96], [-6.96, 2.97, 40.95], [-5.62, 6.08, 40.95], [-7.89, 1.85, 40.95], [-4.69, 0.97, 40.95], [-7.89, 4.08, 40.95], [-4.69, 4.96, 40.95], [-6.55, 6.08, 39.84], [-6.03, 2.97, 39.84], [-8.73, 6.08, 38.95], [-9.24, 2.96, 38.95], [-5.62, 2.97, 37.83], [-6.97, 6.08, 37.83], [-4.27, 6.08, 37.83], [-8.31, 2.97, 37.83], [-5.2, 4.96, 37.83], [-7.38, 4.08, 37.83], [-5.2, 0.97, 37.83], [-7.38, 1.85, 37.83], [-9.24, 2.97, 36.71], [-8.73, 6.08, 36.71], [-6.03, 2.97, 35.82], [-6.55, 6.07, 35.82], [-8.31, 6.08, 34.7], [-4.27, 2.96, 34.7], [-6.96, 2.97, 34.7], [-5.62, 6.08, 34.7], [-7.9, 1.85, 34.7], [-4.69, 0.97, 34.7], [-7.9, 4.08, 34.7], [-4.69, 4.96, 34.7], [-6.55, 6.08, 33.58], [-6.03, 2.97, 33.57], [-8.73, 6.08, 32.69], [-9.24, 2.96, 32.69], [-5.61, 2.97, 31.53], [-6.97, 6.08, 31.53], [-4.28, 6.08, 31.58], [-8.3, 2.97, 31.58], [-5.21, 4.97, 31.55], [-7.37, 4.08, 31.55], [-5.21, 0.97, 31.55], [-7.37, 1.86, 31.55], [-9.25, 2.97, 30.46], [-8.7, 6.07, 30.44], [-6.04, 2.99, 29.47], [-6.54, 6.09, 29.47], [-8.32, 6.07, 28.31], [-4.26, 2.96, 28.31], [-6.95, 2.97, 28.31], [-5.63, 6.08, 28.31], [-7.96, 1.89, 28.32], [-4.61, 0.93, 28.25], [-7.97, 4.05, 28.25], [-4.62, 5.0, 28.31], [-6.58, 6.05, 27.23], [-6.01, 2.93, 27.23]], "largest_force_eV_per_A": 0.042}, "run_times": ["structure search with the learned potential PET-MAD and D3 (270 atoms): 1,079 s on 16 vCPUs (AMD EPYC).", "r²SCAN+rVV10 potentials and edges of a bulk crystal in our DFT code, 2 runs (3 to 12 atoms): 3 to 6 s each on 16 vCPUs (AMD EPYC).", "HSE06 band edges of a bulk crystal in our DFT code, 2 runs (3 to 12 atoms): 7 to 11 s each on 16 vCPUs (AMD EPYC, Intel Xeon).", "r²SCAN+rVV10 relaxation of a slab in our DFT code, 3 runs (126 to 270 atoms): 164 to 2,267 s each on 16 vCPUs (Intel Xeon).", "r²SCAN+rVV10 single point of a slab in our DFT code, 3 runs (126 to 270 atoms): 73 to 455 s each on 16 vCPUs (Intel Xeon)."]}